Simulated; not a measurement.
{"title": "S dissolved in Ta₂N, between its sites and at its vacancies", "series": ["Light impurities in Ta₂N, at N vacancies", "Light impurities in Ta₂N, at Ta vacancies", "Light impurities in Ta₂N, between the sites", "S in conducting nitrides, at vacancies", "S in conducting nitrides, between the sites"], "method": "Plane-wave PAW DFT in VASP 6.6.1, in a neutral periodic cell of the ideal crystal, of fixed size, with no spin–orbit coupling. The supercells have no spin, though PBEsol tested the guest's main structures for a moment. The learned potentials PET-OMat-S 1.0 and PET-MAD-S 1.6 proposed structures and shaped the optimiser's steps, and give none of the values. r²SCAN relaxed them with quicker settings: a coarse 2×2×2 k-mesh, a smearing of 0.2 eV, a cutoff of 400 eV, and softer PAW datasets, some with fewer semicore shells. Those also gave the guest's force constants, by central differences with the host held still. Its final energies are single points at 500 eV, with the recommended or harder datasets, on a 5×5×5 mesh in the coarse mesh's density (Harris's energy), extrapolated from a smearing of 0.1 eV to none. For those each structure was given any symmetry that it had within 0.1 Å, and stretched to those datasets' lattice, which was relaxed at 800 eV. r²SCAN+rVV10, PBEsol and RPBE gave single points at those structures on the coarse mesh, stretched to each one's own lattice (for r²SCAN+rVV10 only to first order, by the pressure), and take r²SCAN's correction for the mesh and its force constants. Each relaxed its own gases and elements.", "search": "Each potential relaxed the guest from starts all over the crystal and within 2.8 Å of each vacancy, and shook the lowest forms. Forms with a neighbour of another element in the vacancy, and the guest at that neighbour's site, were also sought. r²SCAN screened the unlike low ones by single points, and relaxed the likeliest. A lower form can be missed, and the guest meets no other defect or guest. Twenty random cases were searched again, harder and from another seed but with the same potentials. They gave no lower interstitial, and one trap that was 0.04 eV lower. ", "definitions": "A solution energy is that of putting one guest atom in the crystal, in the lowest form found, and is positive where that costs energy. It's static unless it has the zero-point energies, of the guest and the gas alone. At a vacancy the guest may take the empty site or lie beside it, and the removed atom joins its own pure element (N₂ gas; body-centred cubic Ta), so those energies are lower in a crystal that is poor in that element, and the sites are not for one equilibrium. A binding energy is that gained when an interstitial guest meets a vacancy that is already there. A solubility is the guests per host atom in equilibrium with 1 bar of each named gas, for an ideal gas and guests that don't meet. Above about −2 it only says how far the guest's activity must fall for the solution to be dilute, and any compound that the guest forms with the host would cap it. Values at a temperature count the guest's own harmonic vibrations and its equivalent places, but not the host's vibrations, expansion, melting or changes of phase, which can be worth a decade or two. A relaxation volume is the defect's swelling of the crystal at a fixed shape: the rise in the cell's pressure times its volume, over the bulk modulus for an even scaling of the perfect crystal. A free crystal's can differ much where the crystal is anisotropic or its atoms shift under pressure, and a small one even in sign. The strain energy is roughly what the even swelling would release, and hasn't been taken off.", "known_errors": "We found no sound measurement for this sort of guest and host, so these values are unchecked. In tests, a still finer mesh moved solution and binding energies by up to 0.07 eV (6%) in eight cases, harder datasets at 600 eV by up to 0.04 eV (1%) in six, and a self-consistent density moved five solution energies by up to 0.03 eV (1%). Seventeen metals' vacancies were within 3% of a second program's. The fine mesh's own correction can be 0.6 eV (20 to 60%), so the other methods, which borrow it, aren't wholly independent. The cell's size wasn't tested. Relaxation volumes come from the coarse mesh, and were up to 12% off for five interstitials, and probably about 20% for copper's vacancy, though one doubtful test gave 50%.", "doubts": ["Some of these results are doubtful; see the notes after them."], "host": {"name": "Ta₂N", "structure": "ε-Fe₂N type, a hexagonal metal with half its octahedral holes filled", "space_group": "P-31m (162)", "r²SCAN lattice constants, Å": [5.297, 5.297, 4.936], "r²SCAN bulk modulus, under a uniform stretch with no relaxation, GPa": 302, "supercell": "108 sites, about 12 Å or more from their images", "formation energy, eV per atom": {"r²SCAN": -1.01, "r²SCAN+rVV10": -1.06, "PBEsol": -1.05, "RPBE": -0.78}, "r²SCAN mean Bader charges, e": {"Ta": 0.9, "N": -1.81}}, "forms": {"as an interstitial": {"solution energy, eV": {"from S₂ gas": {"static": {"r²SCAN": 2.15, "r²SCAN+rVV10": 1.97, "PBEsol": 1.73, "RPBE": 2.45}, "with zero-point energies": {"r²SCAN": 2.22, "r²SCAN+rVV10": 2.03, "PBEsol": 1.79, "RPBE": 2.51}}, "from H₂S, leaving H₂": {"static": {"r²SCAN": 2.97, "r²SCAN+rVV10": 2.79, "PBEsol": 2.7, "RPBE": 3.22}, "with zero-point energies": {"r²SCAN": 2.92, "r²SCAN+rVV10": 2.73, "PBEsol": 2.65, "RPBE": 3.17}}}, "agreement": "r²SCAN, r²SCAN+rVV10, PBEsol and RPBE put the static solution energy from S₂ gas from 1.73 to 2.45 eV, a spread of 33% of r²SCAN's value.", "log₁₀ of the solubility in this form": {"under S₂": {"100 °C": {"r²SCAN": -35.3, "r²SCAN+rVV10": -32.8, "PBEsol": -29.6, "RPBE": -39.3}, "400 °C": {"r²SCAN": -22.0, "r²SCAN+rVV10": -20.6, "PBEsol": -18.8, "RPBE": -24.2}, "800 °C": {"r²SCAN": -15.8, "r²SCAN+rVV10": -14.9, "PBEsol": -13.8, "RPBE": -17.2}}, "under H₂S and H₂": {"100 °C": {"r²SCAN": -43.2, "r²SCAN+rVV10": -40.7, "PBEsol": -39.5, "RPBE": -46.6}, "400 °C": {"r²SCAN": -25.4, "r²SCAN+rVV10": -24.0, "PBEsol": -23.3, "RPBE": -27.3}, "800 °C": {"r²SCAN": -17.0, "r²SCAN+rVV10": -16.1, "PBEsol": -15.6, "RPBE": -18.2}}}, "r²SCAN's lowest form": {"form": "The guest is on a site of N, 0.19 Å from its centre. An atom of N (2.7 Å from the guest) lies off the sites, or shares one.", "guest's nearest atoms' distances, Å": {"Ta": [2.3, 2.3, 2.3, 2.35, 2.35, 2.35], "N": [2.68]}, "guest's Bader charge, e": -1.55, "guest's Bader volume, Å³": 14.8, "quanta of the guest's vibrations, meV": [55, 55, 58], "relaxation volume, Å³": 14.1, "strain energy of the fixed cell, eV": 0.13, "atoms around the guest (x y z from it, Å)": "Ta 1.94 -0.11 -1.23; Ta -0.88 1.73 -1.23; Ta -1.06 -1.63 -1.23; Ta 0.86 1.63 1.47; Ta 0.98 -1.56 1.47; Ta -1.84 -0.07 1.47; N 0.00 0.00 2.68; N -2.68 -1.53 0.17; N 2.67 -1.56 0.17; N 0.02 3.09 0.17"}, "other low forms": [{"static energy over that form, eV": {"r²SCAN": 0.06, "r²SCAN+rVV10": 0.05, "PBEsol": 0.04, "RPBE": 0.06}, "in r²SCAN": {"form": "The guest lies 2.07 Å from the nearest site, which is one of Ta. Site with no atom of its own within 0.7 Å: N (2.3 Å from the guest). An atom of N (4.7 Å from the guest) lies off the sites, or shares one.", "guest's nearest atoms' distances, Å": {"Ta": [2.29, 2.29, 2.29, 2.35, 2.35, 2.35], "N": [2.74]}, "guest's Bader charge, e": -1.54, "guest's Bader volume, Å³": 14.6, "quanta of the guest's vibrations, meV": [56, 56, 58], "relaxation volume, Å³": 13.3, "strain energy of the fixed cell, eV": 0.12, "atoms around the guest (x y z from it, Å)": "Ta 1.00 1.64 -1.25; Ta 0.92 -1.68 -1.25; Ta -1.92 0.04 -1.25; Ta 1.83 0.06 1.47; Ta -0.87 -1.62 1.47; Ta -0.97 1.56 1.47; N 0.00 0.00 2.74; N 2.65 1.52 0.13; N -0.01 -3.05 0.13; N -2.64 1.53 0.13"}}]}, "at the N vacancy": {"site": "N has 2 kinds of site, and its lowest vacancy found is on the Wyckoff site 2d with or without the guest.", "lone vacancy's formation energy, eV": {"r²SCAN": 3.34, "r²SCAN+rVV10": 3.51, "PBEsol": 3.45, "RPBE": 2.59}, "solution energy, with the making of the vacancy, eV": {"from S₂ gas": {"static": {"r²SCAN": 2.83, "r²SCAN+rVV10": 2.81, "PBEsol": 2.65, "RPBE": 2.55}, "with zero-point energies": {"r²SCAN": 2.9, "r²SCAN+rVV10": 2.88, "PBEsol": 2.71, "RPBE": 2.62}}, "from H₂S, leaving H₂": {"static": {"r²SCAN": 3.65, "r²SCAN+rVV10": 3.63, "PBEsol": 3.62, "RPBE": 3.32}, "with zero-point energies": {"r²SCAN": 3.6, "r²SCAN+rVV10": 3.58, "PBEsol": 3.57, "RPBE": 3.28}}}, "binding energy, eV": {"static": {"r²SCAN": 2.66, "r²SCAN+rVV10": 2.67, "PBEsol": 2.53, "RPBE": 2.48}, "with zero-point energies": {"r²SCAN": 2.66, "r²SCAN+rVV10": 2.67, "PBEsol": 2.53, "RPBE": 2.48}}, "agreement": "r²SCAN, r²SCAN+rVV10, PBEsol and RPBE put the static binding energy from 2.48 to 2.67 eV, a spread of 7% of r²SCAN's value.", "log₁₀ of the vacancies per host atom that would trap half of the guests": {"100 °C": {"r²SCAN": -36.2, "r²SCAN+rVV10": -36.3, "PBEsol": -34.5, "RPBE": -33.8}, "400 °C": {"r²SCAN": -20.1, "r²SCAN+rVV10": -20.2, "PBEsol": -19.1, "RPBE": -18.8}, "800 °C": {"r²SCAN": -12.7, "r²SCAN+rVV10": -12.7, "PBEsol": -12.0, "RPBE": -11.8}}, "in r²SCAN": {"form": "The guest is on a site of N, 0.0 Å from its centre.", "guest's nearest atoms' distances, Å": {"Ta": [2.32, 2.32, 2.32, 2.32, 2.32, 2.32]}, "guest's Bader charge, e": -1.64, "guest's Bader volume, Å³": 15.2, "quanta of the guest's vibrations, meV": [56, 56, 57], "relaxation volume, Å³": 11.0, "strain energy of the fixed cell, eV": 0.08, "atoms around the guest (x y z from it, Å)": "Ta -1.89 -0.07 1.34; Ta -1.01 -1.60 -1.34; Ta -0.88 1.68 -1.34; Ta 0.88 1.68 1.34; Ta 1.01 -1.60 1.34; Ta 1.89 -0.07 -1.34; N 0.00 3.09 0.00; N -2.68 -1.55 0.00; N 2.68 -1.55 0.00"}}, "at the Ta vacancy": {"lone vacancy's formation energy, eV": {"r²SCAN": 2.47, "r²SCAN+rVV10": 2.65, "PBEsol": 2.73, "RPBE": 2.2}, "solution energy, with the making of the vacancy, eV": {"from S₂ gas": {"static": {"r²SCAN": 1.69, "r²SCAN+rVV10": 1.64, "PBEsol": 1.58, "RPBE": 1.85}, "with zero-point energies": {"r²SCAN": 1.74, "r²SCAN+rVV10": 1.68, "PBEsol": 1.62, "RPBE": 1.89}}, "from H₂S, leaving H₂": {"static": {"r²SCAN": 2.51, "r²SCAN+rVV10": 2.45, "PBEsol": 2.54, "RPBE": 2.62}, "with zero-point energies": {"r²SCAN": 2.44, "r²SCAN+rVV10": 2.38, "PBEsol": 2.47, "RPBE": 2.56}}}, "binding energy, eV": {"static": {"r²SCAN": 2.93, "r²SCAN+rVV10": 2.99, "PBEsol": 2.89, "RPBE": 2.8}, "with zero-point energies": {"r²SCAN": 2.94, "r²SCAN+rVV10": 3.01, "PBEsol": 2.9, "RPBE": 2.82}}, "agreement": "r²SCAN, r²SCAN+rVV10, PBEsol and RPBE put the static binding energy from 2.80 to 2.99 eV, a spread of 6% of r²SCAN's value.", "log₁₀ of the vacancies per host atom that would trap half of the guests": {"100 °C": {"r²SCAN": -40.5, "r²SCAN+rVV10": -41.4, "PBEsol": -39.9, "RPBE": -38.8}, "400 °C": {"r²SCAN": -22.8, "r²SCAN+rVV10": -23.3, "PBEsol": -22.5, "RPBE": -21.9}, "800 °C": {"r²SCAN": -14.6, "r²SCAN+rVV10": -14.9, "PBEsol": -14.4, "RPBE": -14.0}}, "in r²SCAN": {"form": "The guest is on a site of N, 0.53 Å from its centre. Site with no atom of its own within 0.7 Å: Ta (1.6 Å from the guest). An atom of N (3.4 Å from the guest) lies off the sites, or shares one.", "guest's nearest atoms' distances, Å": {"Ta": [2.35, 2.35, 2.36, 2.37, 2.63], "N": [2.86]}, "guest's Bader charge, e": -1.33, "guest's Bader volume, Å³": 17.8, "quanta of the guest's vibrations, meV": [26, 51, 57], "relaxation volume, Å³": 5.3, "strain energy of the fixed cell, eV": 0.02, "atoms around the guest (x y z from it, Å)": "Ta 1.38 1.63 0.97; Ta -0.53 -1.60 -1.64; Ta -0.44 1.62 -1.66; Ta 1.42 -1.59 1.03; Ta 2.15 -0.04 -1.51; N -2.30 -1.63 -0.50; N 0.41 3.07 -0.29; N -2.22 1.49 2.14; N -2.18 -1.57 2.14; Ta -1.35 3.02 0.96; Ta -1.39 -3.05 0.85; N 3.08 -1.56 -0.32"}}}, "notes_on_the_results": {"doubts": ["This crystal has empty places, and in the lowest interstitial at least one of its atoms has left its own site, which may take a high barrier. The values assume that such an atom stays near, though it may go off altogether and leave the guest with a vacancy. By the quicker settings, the guest in the undisturbed crystal lies about 0.4 eV higher, and would have a higher solution energy, a stronger binding to vacancies and perhaps a lower barrier, by up to that much."]}, "run_times": ["a perfect crystal, relaxed in r²SCAN in VASP, 3 runs (1 to 9 atoms): 60 to 1,404 s each on 32 vCPUs (AMD EPYC, Intel Xeon).", "a perfect crystal, relaxed in PBEsol in VASP, 2 runs (1 to 9 atoms): 65 to 1,198 s each on 32 vCPUs (Intel Xeon).", "a perfect crystal, relaxed in RPBE in VASP, 2 runs (1 to 9 atoms): 53 to 1,016 s each on 32 vCPUs (AMD EPYC, Intel Xeon).", "a perfect crystal, relaxed in r²SCAN+rVV10 in VASP, 2 runs (1 to 9 atoms): 73 to 1,318 s each on 32 vCPUs (AMD EPYC).", "a reference gas, relaxed in r²SCAN in VASP, with its vibrations, 4 runs (2 to 3 atoms): 197 to 384 s each on 16 vCPUs (AMD EPYC).", "a reference gas, relaxed in PBEsol in VASP, with its vibrations, 4 runs (2 to 3 atoms): 131 to 232 s each on 16 vCPUs (AMD EPYC).", "a reference gas, relaxed in RPBE in VASP, with its vibrations, 4 runs (2 to 3 atoms): 90 to 222 s each on 16 vCPUs (AMD EPYC, Intel Xeon).", "a reference gas, relaxed in r²SCAN+rVV10 in VASP, with its vibrations, 4 runs (2 to 3 atoms): 550 to 1,448 s each on 16 vCPUs (AMD EPYC, Intel Xeon).", "single points in r²SCAN and r²SCAN+rVV10 in VASP, with Bader charges by critic2, and r²SCAN's levels on the fine mesh, 10 runs (107 to 109 atoms): 2,813 to 11,251 s each on 32 vCPUs (AMD EPYC, Intel Xeon).", "a PBEsol single point in VASP, on the coarse mesh, 10 runs (107 to 109 atoms): 590 to 1,016 s each on 16 vCPUs (AMD EPYC, Intel Xeon).", "a RPBE single point in VASP, on the coarse mesh, 10 runs (107 to 109 atoms): 785 to 1,218 s each on 16 vCPUs (AMD EPYC).", "a search for forms and paths with the learned potential PET-OMat-S 1.0, which only proposes structures (109 atoms): 1,846 s on 8 vCPUs (AMD EPYC).", "a search for forms and paths with the learned potential PET-MAD-S 1.6, which only proposes structures (109 atoms): 1,028 s on 8 vCPUs (Intel Xeon).", "the choice of the next runs, with any further paths from the learned potential PET-OMat-S 1.0, 8 runs: 2 to 4 s each on 4 vCPUs (AMD EPYC).", "a r²SCAN single point in VASP, to screen a proposed structure, 70 runs (107 to 109 atoms): 400 to 1,173 s each on 16 vCPUs (AMD EPYC, Intel Xeon).", "a r²SCAN relaxation in VASP, with the guest's force constants, 6 runs (108 to 109 atoms): 1,547 to 2,721 s each on 32 vCPUs (AMD EPYC, Intel Xeon).", "a r²SCAN search for a saddle in VASP, with the guest's force constants and a descent to its ends, 3 runs (109 atoms): 3,488 to 7,633 s each on 32 vCPUs (AMD EPYC).", "PBEsol single points in VASP, with and without spin, 4 runs (108 to 109 atoms): 1,534 to 1,846 s each on 16 vCPUs (AMD EPYC, Intel Xeon).", "a search for single sites' forms with the learned potential PET-MAD-S 1.6, which only proposes structures, 2 runs (107 atoms): 471 to 826 s each on 4 vCPUs (AMD EPYC).", "a search for single sites' forms with the learned potential PET-OMat-S 1.0, which only proposes structures, 2 runs (107 atoms): 535 to 599 s each on 4 vCPUs (AMD EPYC).", "a r²SCAN relaxation in VASP, 3 runs (107 atoms): 911 to 1,041 s each on 32 vCPUs (AMD EPYC).", "a search for the guest's forms at a vacancy with the learned potential PET-OMat-S 1.0, which only proposes structures, 4 runs (108 atoms): 260 to 379 s each on 8 vCPUs (AMD EPYC).", "a search for the guest's forms at a vacancy with the learned potential PET-MAD-S 1.6, which only proposes structures, 2 runs (108 atoms): 183 to 368 s each on 8 vCPUs (AMD EPYC, Intel Xeon)."]}